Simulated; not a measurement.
{"property": "local vibrational modes of a defect", "host": "wurtzite GaN", "formula": "GaN", "defect": "B on a site of Ga paired with an interstitial F", "symbol": "B_Ga–F_i", "charge": "-1", "space_group_of_the_host": "P6_3mc", "series": ["Local modes of B on a site of Ga paired with another defect, in wurtzite GaN", "Local modes of B_Ga–F_i in wurtzite GaN, by charge", "Local modes of B_Ga–F_i(-1) across hosts"], "method": "Every value is calculated by DFT, and not measured, in the plane-wave PAW program VASP 6.6.1, and is in the meta-GGA r²SCAN unless it's under another method's name. The cell has 72 sites, on the lattice of r²SCAN in our DFT code, with one mean-value k-point, a cutoff of 500 eV and the PAW files B_GW, F_GW_new, Ga_d_GW and N_GW_new. Its charge has a uniform background, and its forces no correction for that. Each run began with a rough one in PBEsol, from neutral atoms, whose mismatch in charge can set off a BRMIX warning there. The form and spin that it starts from were the lowest at this charge in HSE06, in a search of many sites, shapes and spins in our DFT code, on an earlier build, in which this charge is stable for some Fermi levels. That leaves out states whose carrier spreads into the host's bands. Such a search misses a lower form in about 4% of cases. r²SCAN relaxed that start, and moved each light atom (F#2 and B#1) by ±0.02 Å along three axes. The other force constants began as the perfect supercell's in r²SCAN, with guessed springs for new bonds. Those that a local mode needs were then calculated, by further moves along it, until at least 95% of it lay along calculated moves. That analysis is by our own code. To compare methods, the screened hybrid HSE06 and the GGAs PBEsol and RPBE were each set to relax the defect in that cell, and to move it there along the highest of those modes, up to three (only the highest of a degenerate set), allowing for a small change in their shape. All keep that one lattice. Each method's own would change its values. There is no dispersion term, spin–orbit coupling, temperature or zero-point expansion of the lattice.", "lab_check": "For modes of heavier atoms, r²SCAN passed a check against 45 measured lines in semiconductors, with none in an oxide. It found no mode for one. Its harmonic values of the rest were 2.0% off on average and 9% at worst, and its changes between defects in one host were 8% off, with the right sign in 269 of the 270 that were over 3%. HSE06 was about 2% off, and PBEsol and RPBE 3 to 4% too low. Over both H and heavier atoms, 45 isotope shifts were 4.6% off. Most of the measured lines were read in abstracts, reviews and tables, and no mode in a gap of the host's bands was among them.", "known_error": "In 95 defects in oxides, nitrides and other crystals with wide gaps, a cell of about twice this size changed local modes by 0.5% on average and 2.6% at most, but for one that relaxed otherwise. A 2×2×2 k-mesh changed those of about 120 defects by 0.2% on average and 3% at most. Harder PAW files at 950 eV changed 115 defects' modes by 0.5% on average and 7% at most. Moving every atom changed three defects' by at most 0.2%. A mode near a band's edge can count as local in one cell and not in another, and one can be missed if it's weakly localised, above all in a gap, or if it lies mostly on a displaced neighbour. Under 1,000 cm⁻¹ HSE06's values, which come from its forces, are now and then rough. ", "definitions": "A local mode here lies outside the perfect crystal's phonon bands (over 1% above their top, or in a gap and 2.5% clear of them), and has at least 30% of its kinetic energy on the light atoms and their neighbours. The defect's other atoms may have modes of their own, which are given apart, and only where they were calculated and lie over 2% above the bands. The point group is that of the atoms within about 3 Å of the defect, to 0.05 Å. Modes that it makes degenerate are given as one, at their mean, since the cell's shape and its k-points can split them, and can lower the point group too. Wavenumbers are harmonic unless they're called anharmonic, and are for each element's commonest isotope. Whether a mode shows in infrared absorption or Raman scattering isn't calculated. A light atom's force constants and own wavenumbers are with every other atom held, along its three principal axes, and aren't lines of a spectrum. Its quartiles are those of the wavenumbers among which its kinetic energy along that axis is shared once all atoms move. Inside the host's bands these are rough, since they rest mostly on the perfect crystal's force constants, and are no sharp lines. A small v is a vacancy.", "structure_in_r²SCAN": {"shape": "One N lies between the sites, with 4 Ga at 1.88 to 1.94 Å and 1 F at 2.16 Å. One B lies 0.46 Å from a 4-fold site of Ga, with 1 F at 1.37 Å and 3 N at 1.62 to 1.63 Å. One F lies 0.90 Å from a 4-fold site of Ga, with 1 B at 1.37 Å, 4 N at 2.16 to 2.33 Å and 3 Ga at 2.60 to 2.63 Å. A 4-fold site of N is empty, 1.11 Å from the N, 2.42 Å from the B and 1.05 Å from the F.", "point_group": "C3v", "atoms_Å": {"B#1": "0.000 0.000 0.000", "F#2": "-0.014 -0.010 1.365", "N#3": "1.377 0.796 -0.324", "N#4": "-1.382 0.801 -0.330", "N#5": "-0.004 -1.599 -0.334", "N#6": "0.014 -0.008 3.522", "Ga#7": "-1.597 0.921 3.201", "Ga#8": "0.005 -1.866 3.207", "Ga#9": "1.618 0.924 3.202", "N#10": "-1.752 1.004 5.149", "N#11": "1.779 1.017 5.149", "N#12": "0.008 -2.046 5.155"}, "largest_force_left_eV/Å": 0.007}, "electrons_in_r²SCAN": {"net_spin_μB": 0, "least_gap_within_one_spin_at_the_k_point_eV": 2.76, "energies_of_other_net_spins_above_it_unrelaxed_eV": {"2 μB": 2.95}}, "top_of_the_host's_phonon_bands_in_r²SCAN": "742 cm⁻¹, from the force constants of a perfect cell of 156 sites. Those lack the long-range field of the longest longitudinal optical waves, which may lie higher, or in a gap. Without that field a gap among the optical bands can also close, and a mode in it then isn't listed.", "local_modes": [{"r²SCAN_wavenumber_cm⁻¹": 1161, "degeneracy": 1, "lies": "56% above the host's phonon bands", "motion": "It's shared by B#1 and F#2.", "shares_of_its_kinetic_energy": {"B#1": 0.65, "F#2": 0.31, "N#6": 0.02}, "moves_for_a_longest_of_1": {"B#1": "0.01 0.01 -1.00", "F#2": "0.00 0.00 0.53", "N#3": "0.03 0.02 0.06", "N#4": "-0.03 0.02 0.06", "N#5": "0.00 -0.04 0.06", "N#6": "0.00 0.00 -0.16"}, "changes_of_bonds_with_those_moves": {"B#1–F#2": 1.53, "F#2–N#6": -0.69, "F#2–N#4": 0.37, "F#2–N#5": 0.37, "F#2–N#3": 0.36, "F#2–Ga#7": -0.37, "F#2–Ga#8": -0.37, "F#2–Ga#9": -0.36, "B#1–N#3": -0.19, "B#1–N#4": -0.17, "B#1–N#5": -0.17}, "direction_of_B#1's_move": "1° from the c axis", "isotopes_in_r²SCAN": [{"change": "¹⁰B in place of ¹¹B at B#1", "wavenumber_cm⁻¹": 1198, "shift_cm⁻¹": 37.4}, {"change": "¹⁵N in place of ¹⁴N at N#6", "wavenumber_cm⁻¹": 1160, "shift_cm⁻¹": -0.8}], "by_method_cm⁻¹": {"r²SCAN": 1161, "HSE06": 1187, "PBEsol": 1136, "RPBE": 1125}, "methods'_range_as_%_of_their_mean": 5.4}, {"r²SCAN_wavenumber_cm⁻¹": 829, "degeneracy": 1, "lies": "12% above the host's phonon bands", "shares_of_its_kinetic_energy": {"N#6": 0.27, "F#2": 0.16, "N#4": 0.12, "N#3": 0.12, "N#5": 0.11, "B#1": 0.1, "N#10": 0.03, "N#11": 0.03, "N#12": 0.02}, "moves_for_a_longest_of_1": {"B#1": "0.04 0.02 -0.70", "F#2": "-0.01 0.00 -0.67", "N#3": "-0.27 -0.16 0.58", "N#4": "0.25 -0.16 0.60", "N#5": "-0.01 0.29 0.58", "N#6": "-0.02 0.03 1.00", "N#10": "0.21 -0.13 -0.23", "N#11": "-0.21 -0.09 -0.21", "N#12": "-0.02 0.21 -0.19"}, "changes_of_bonds_with_those_moves": {"F#2–N#6": 1.67, "F#2–N#4": -1.13, "F#2–N#5": -1.1, "F#2–N#3": -1.11, "F#2–Ga#7": 0.49, "F#2–Ga#8": 0.5, "F#2–Ga#9": 0.5, "B#1–N#3": -0.6, "B#1–N#4": -0.53, "B#1–N#5": -0.52}, "isotopes_in_r²SCAN": [{"change": "¹⁰B in place of ¹¹B at B#1", "wavenumber_cm⁻¹": 833, "shift_cm⁻¹": 3.9}, {"change": "¹⁵N in place of ¹⁴N at N#6", "wavenumber_cm⁻¹": 823, "shift_cm⁻¹": -6.4}], "by_method_cm⁻¹": {"r²SCAN": 829, "HSE06": 832, "PBEsol": 804, "RPBE": 816}, "methods'_range_as_%_of_their_mean": 3.4}, {"r²SCAN_wavenumber_cm⁻¹": 794, "degeneracy": 2, "split_in_this_cell_into_cm⁻¹": [796, 791], "lies": "7% above the host's phonon bands", "motion": "It's mostly a motion of other atoms, with under a tenth of its kinetic energy on F#2 and B#1.", "shares_of_its_kinetic_energy": {"N#6": 0.5, "N#10": 0.15, "N#11": 0.12, "N#12": 0.1}, "by_method_cm⁻¹": {"r²SCAN": 796, "HSE06": 799, "PBEsol": 768, "RPBE": 776}, "methods'_range_as_%_of_their_mean": 3.9}, {"r²SCAN_wavenumber_cm⁻¹": 769, "degeneracy": 1, "lies": "4% above the host's phonon bands, but so near them that the longest longitudinal optical waves, which the cell lacks, may reach it", "motion": "It's mostly a motion of other atoms, with under a tenth of its kinetic energy on F#2 and B#1.", "shares_of_its_kinetic_energy": {"N#6": 0.32, "N#4": 0.12, "N#3": 0.12, "N#5": 0.1, "N#11": 0.09, "N#12": 0.09, "N#10": 0.06, "F#2": 0.04}, "moves_for_a_longest_of_1": {"B#1": "-0.07 -0.04 0.02", "F#2": "0.01 -0.01 0.29", "N#3": "0.35 0.20 -0.46", "N#4": "-0.32 0.21 -0.49", "N#5": "0.04 -0.36 -0.44", "N#6": "0.11 -0.10 0.99", "N#10": "0.27 -0.24 -0.27", "N#11": "-0.28 -0.27 -0.35", "N#12": "0.01 0.40 -0.34"}, "changes_of_bonds_with_those_moves": {"B#1–F#2": 0.27, "F#2–N#6": 0.7, "F#2–N#4": 0.84, "F#2–N#5": 0.77, "F#2–N#3": 0.82, "F#2–Ga#7": -0.18, "F#2–Ga#8": -0.2, "F#2–Ga#9": -0.19, "B#1–N#3": 0.58, "B#1–N#4": 0.43, "B#1–N#5": 0.4}, "isotopes_in_r²SCAN": [{"change": "¹⁵N in place of ¹⁴N at N#6", "wavenumber_cm⁻¹": 761, "shift_cm⁻¹": -8.5}]}, {"r²SCAN_wavenumber_cm⁻¹": 761, "degeneracy": 2, "split_in_this_cell_into_cm⁻¹": [764, 758], "lies": "3% above the host's phonon bands, but so near them that the longest longitudinal optical waves, which the cell lacks, may reach it", "shares_of_its_kinetic_energy": {"B#1": 0.39, "N#3": 0.08, "N#4": 0.07, "N#5": 0.07}, "isotopes_in_r²SCAN": [{"change": "¹⁰B in place of ¹¹B at B#1", "wavenumber_cm⁻¹": 777, "shift_cm⁻¹": 16.0}]}, {"r²SCAN_wavenumber_cm⁻¹": 460, "degeneracy": 2, "split_in_this_cell_into_cm⁻¹": [464, 457], "lies": "in the gap between the host's phonon bands, from 342 to 538 cm⁻¹", "shares_of_its_kinetic_energy": {"N#4": 0.21, "N#3": 0.21, "B#1": 0.19, "N#5": 0.17, "F#2": 0.02}, "isotopes_in_r²SCAN": [{"change": "¹⁰B in place of ¹¹B at B#1", "wavenumber_cm⁻¹": 464, "shift_cm⁻¹": 3.9}]}, {"r²SCAN_wavenumber_cm⁻¹": 427, "degeneracy": 1, "lies": "in the gap between the host's phonon bands, from 342 to 538 cm⁻¹", "shares_of_its_kinetic_energy": {"F#2": 0.34, "B#1": 0.13, "N#6": 0.1, "N#11": 0.05, "N#12": 0.04, "N#3": 0.04, "N#4": 0.04, "N#5": 0.04, "N#10": 0.02}, "moves_for_a_longest_of_1": {"B#1": "0.01 0.03 -0.82", "F#2": "0.00 0.00 -1.00", "N#3": "0.17 0.10 -0.35", "N#4": "-0.15 0.12 -0.35", "N#5": "0.01 -0.19 -0.36", "N#6": "-0.01 0.00 -0.62", "N#10": "0.25 -0.15 0.11", "N#11": "-0.35 -0.20 0.16", "N#12": "0.00 0.39 0.15"}, "changes_of_bonds_with_those_moves": {"B#1–F#2": -0.18, "F#2–N#6": 0.38, "F#2–N#4": -0.34, "F#2–N#5": -0.33, "F#2–N#3": -0.33, "F#2–Ga#7": 0.73, "F#2–Ga#8": 0.73, "F#2–Ga#9": 0.72, "B#1–N#5": 0.12}, "direction_of_F#2's_move": "0° from the c axis", "isotopes_in_r²SCAN": [{"change": "¹⁰B in place of ¹¹B at B#1", "wavenumber_cm⁻¹": 430, "shift_cm⁻¹": 2.5}, {"change": "¹⁵N in place of ¹⁴N at N#6", "wavenumber_cm⁻¹": 426, "shift_cm⁻¹": -1.5}]}], "light_atoms_in_r²SCAN": [{"atom": "F#2", "neighbours_Å": {"B#1": 1.365, "N#6": 2.157, "N#4": 2.325, "N#5": 2.327, "N#3": 2.332, "Ga#7": 2.596, "Ga#8": 2.615, "Ga#9": 2.628}, "principal_axes": [{"axis": "0.00 0.00 1.00", "force_constant_eV/Å²": 45.6, "own_wavenumber_cm⁻¹": 808, "quartiles_cm⁻¹": [430, 770, 1160]}, {"axis": "-0.60 0.80 0.00", "force_constant_eV/Å²": 4.55, "own_wavenumber_cm⁻¹": 255, "quartiles_cm⁻¹": [100, 140, 210]}, {"axis": "0.80 0.60 0.00", "force_constant_eV/Å²": 4.44, "own_wavenumber_cm⁻¹": 252, "quartiles_cm⁻¹": [100, 140, 220]}]}, {"atom": "B#1", "neighbours_Å": {"F#2": 1.365, "N#3": 1.623, "N#4": 1.631, "N#5": 1.634}, "principal_axes": [{"axis": "-0.01 -0.01 1.00", "force_constant_eV/Å²": 40.6, "own_wavenumber_cm⁻¹": 1001, "quartiles_cm⁻¹": [830, 1160, 1160]}, {"axis": "0.92 0.39 0.01", "force_constant_eV/Å²": 16.9, "own_wavenumber_cm⁻¹": 646, "quartiles_cm⁻¹": [460, 650, 760]}, {"axis": "-0.39 0.92 0.00", "force_constant_eV/Å²": 16.3, "own_wavenumber_cm⁻¹": 634, "quartiles_cm⁻¹": [460, 650, 760]}]}], "bonds_by_method_Å": {"B#1–F#2": {"r²SCAN": 1.365, "HSE06": 1.362, "PBEsol": 1.375, "RPBE": 1.381}}, "host_crystal": {"primitive_cell_Å": ["3.1839 0.0000 0.0000", "-1.5920 2.7574 0.0000", "0.0000 0.0000 5.1846"], "supercell_matrices": {"72 sites": [[-2, 1, 1], [2, -1, 1], [3, 3, 1]]}}, "run_times": ["r²SCAN relaxation, force constants and local modes, in VASP, in the small cell (73 atoms): 10,482 s on 16 vCPUs (Intel Xeon).", "HSE06 relaxation and displacements, in VASP, in the small cell (73 atoms): 3,827 s on 32 vCPUs (AMD EPYC).", "PBEsol relaxation and displacements, in VASP, in the small cell (73 atoms): 574 s on 16 vCPUs (Intel Xeon).", "RPBE relaxation and displacements, in VASP, in the small cell (73 atoms): 834 s on 16 vCPUs (AMD EPYC).", "r²SCAN single point at another spin, in VASP, in the small cell (73 atoms): 253 s on 16 vCPUs (AMD EPYC)."]}